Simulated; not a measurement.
{"formula": "Zr2O(AsO4)2", "space_group": "C2/m", "property": "effective masses", "method": {"name": "r²SCAN without spin–orbit coupling or phonons, as the bare bands' conductivity masses, averaged over each edge's carriers at 300 K", "program": "The DFT code and BoltzTraP2 26.3.1"}, "notes": ["A carrier's mass is the harmonic mean over directions.", "The distance to the next band is the least at one k-point, among the states within 0.1 eV of the edge.", "Coordinates of k are in the reciprocal axes of the conventional cell.", "The remaining notes are on the crystal's structure and ground state.", "The gap in r²SCAN is typically 20 to 30% too narrow, by our tests."], "caution": "Some of these results are doubtful; see the notes after them.", "values": {"electron_mass_mₑ": 4.0, "electron_masses_by_direction_mₑ": {"along b": 2.4, "at 16° from a": 4.2, "at 16° from the normal to the ab plane": 10}, "electron_density_of_states_mass_mₑ": 8.5, "effective_density_of_conduction_states_at_300_K_per_cm3": 6.2e+20, "conduction_bottom_at": "near k = (0.8, 0.4, −0.34)", "distance_to_the_next_conduction_band_eV": 0.0, "hole_mass_mₑ": 4.3, "hole_masses_by_direction_mₑ": {"along b": 1.9, "at 19° from a": 8.3, "at 19° from the normal to the ab plane": 15}, "hole_density_of_states_mass_mₑ": 6.6, "effective_density_of_valence_states_at_300_K_per_cm3": 4.2e+20, "valence_top_at": "near k = (0.78, 0, −0.67)", "distance_to_the_next_valence_band_eV": 0.01}, "structure": {"cell": {"a": 14.041, "b": 6.864, "c": 10.437, "beta": 132.33}, "sites": [["Zr", "4i", 0.0447, 0, 0.3599], ["Zr", "4i", 0.1502, 0, 0.0946], ["As", "4i", 0.25, 0, 0.8375], ["As", "4i", 0.373, 0, 0.5437], ["O", "4i", 0.042, 0, 0.1564], ["O", "4i", 0.1115, 0, 0.6247], ["O", "4i", 0.168, 0, 0.9055], ["O", "4i", 0.2446, 0, 0.5265], ["O", "4i", 0.3221, 0, 0.3444], ["O", "8j", 0.0377, 0.3003, 0.3509], ["O", "8j", 0.1608, 0.3019, 0.0969]], "relaxed_in": "r²SCAN", "starting_structure": "a guess, made by putting other elements into another crystal's structure, and relaxing or resizing it with learned potentials"}, "ground_state": {"method": "r²SCAN", "program": "dft", "energy_above_hull_meV_per_atom": 0, "magnetic_order": "none"}, "notes_on_the_results": {"notes": ["The remaining notes are on the crystal's structure and ground state.", "Learned potentials relaxed some other structures of this formula and put them higher, and DFT didn't calculate them, so one may still be lower."], "on_the_method": {"known_error": "We have no test on bands as narrow as its electrons' and holes', whose masses depend strongly on the functional, and whose real carriers often hop as small polarons."}}, "run_times": {"this_property": ["r²SCAN single point with band energies, 5 runs (26 atoms, 36 k-points): from 11 s (bands at 46 k-points) to 48 s (bands at 320 k-points) on 16 vCPUs (AMD EPYC), summing to 2.8 min.", "r²SCAN single point with band energies (26 atoms, 36 k-points, bands at 2 k-points): 16 s on 4 vCPUs (AMD EPYC).", "BoltzTraP2, band interpolation and Boltzmann transport (26 atoms, 13 bands, 556 irreducible k-points): 8 s on 4 vCPUs (Intel Xeon).", "Together these used 46 vCPU-minutes."]}}